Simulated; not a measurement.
{"series": "The size of Bi on a site of Zn in crystals with a gap, at the charge +1", "what_changes": "the host", "about": "These values are gathered from the members' own records, and the series may have further members that aren't given here. A pair of members is compared in the methods that have both. The methods disagree on it if two put it in opposite orders, each by more than any stated margin, and it's otherwise too close to tell if one is within that margin. Signs are counted likewise. A percentage is null where the mean size is within the margin. Agreement between methods doesn't show that they're right.", "quantities": [{"quantity": "the relaxation volume with the Fermi level tied to the conduction band's edge, in Å³", "methods_and_checks": ["Plane-wave PAW DFT, from supercells' stresses, with each method on its own lattice. Against measurements, and as a share of their mean size, HSE06 missed the volumes of 12 dopants in Si, Ge, GaAs and diamond by 20% on average, the pressure shifts of 16 levels in Si, Ge, GaAs and InP by 19%, and the traceless dipoles of 6 defects in Si and diamond by 26%, with every clear sign right. Most of those levels' shifts are largely the band's own. No other host was checked, and so no oxide or nitride."], "members": [{"member": "wurtzite ZnO", "HSE06": 17.4, "DD-r²SCAN": 17.0, "r²SCAN": 16.9, "HSEsol": 16.7}, {"member": "zinc-blende ZnTe", "HSE06": 49.3, "DD-r²SCAN": 49.0, "r²SCAN": 48.8}], "agreement": {"margin": 0.7, "all methods": {"on_each_member's_sign": {"agree": 2, "disagree": 0}, "on_each_pair's_order": {"agree": 1, "disagree": 0}}, "DD-r²SCAN against HSE06": {"on_each_member's_sign": {"agree": 2, "disagree": 0}, "on_each_pair's_order": {"agree": 1, "disagree": 0}, "mean_difference": -0.35, "mean_absolute_difference_as_percent_of_the_mean_size": 1.0, "mean_absolute_difference_in_changes_between_members_as_percent_of_their_mean_size": 0.3}, "r²SCAN against HSE06": {"on_each_member's_sign": {"agree": 2, "disagree": 0}, "on_each_pair's_order": {"agree": 1, "disagree": 0}, "mean_difference": -0.5, "mean_absolute_difference_as_percent_of_the_mean_size": 1.5, "mean_absolute_difference_in_changes_between_members_as_percent_of_their_mean_size": 0.0}}}]}